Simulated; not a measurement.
{"series": "Adsorption of ethyl compounds, EtX, on β-Si₃N₄(0001) with 6.0 F and 6.0 NH per nm², beyond DFT", "what_changes": "the head group X", "about": "These values are gathered from the members' own records, and the series may have further members that aren't given here. A pair of members is compared in the methods that have both. The methods disagree on it if two put it in opposite orders, each by more than any stated margin, and it's otherwise too close to tell if one is within that margin. Signs are counted likewise. A percentage is null where the mean size is within the margin. Agreement between methods doesn't show that they're right.", "quantities": [{"quantity": "adsorption energy, in eV", "methods_and_checks": ["Plane-wave PAW DFT, with one adsorbate in a periodic slab's cell. A learned potential proposed the poses, r²SCAN+rVV10 relaxed the best, and the other functionals took its lowest structure, which they relaxed again on metals and left as it was elsewhere, so another form may be lower in them. Each value is for the lowest structure found in which the adsorbate stays whole, counted from the clean slab and the free adsorbate, and is negative for binding. A member that reacted in every start, or in effect in its lowest structure, is missing. Reactions weren't searched for and no barrier was calculated, so a member with no remark on a lower product may be only metastable too. Members can also differ in their cell, as each one's coverage shows, and unlike surfaces in their slab's thickness and in how fully they're ended. The methods beyond DFT are single points on r²SCAN+rVV10's structures. The RPA takes the whole slab and PBEsol's orbitals, and rSE adds renormalised single excitations. A CCSD(T)-corrected value is RPA+rSE's on the slab, or failing that r²SCAN+rVV10's, plus CCSD(T)'s difference from it on a capped cluster."], "members": [{"member": "EtOH", "note": "0.7 per nm²; hydrogen-bonded; in r²SCAN+rVV10 its class is unchecked against measurements; in CCSD(T) its class is unchecked against measurements", "CCSD(T)-corrected": -0.51, "RPA+rSE": -0.55, "RPA": -0.44, "r²SCAN+rVV10": -0.58, "rev-vdW-DF2": -0.51, "RPBE-D3": -0.51, "HSE06-D3": -0.54, "ωB97M-V": -0.58}, {"member": "EtSH", "note": "0.7 per nm²; hydrogen-bonded; in r²SCAN+rVV10 its class is unchecked against measurements; in CCSD(T) its class is unchecked against measurements", "CCSD(T)-corrected": -0.41, "RPA+rSE": -0.43, "RPA": -0.33, "r²SCAN+rVV10": -0.47, "rev-vdW-DF2": -0.4, "RPBE-D3": -0.43, "HSE06-D3": -0.5, "ωB97M-V": -0.48}], "agreement": {"margin": 0.05, "all methods": {"on_each_member's_sign": {"agree": 2, "disagree": 0}, "on_each_pair's_order": {"agree": 0, "disagree": 0, "too_close_to_tell": 1}}, "RPA+rSE against CCSD(T)-corrected": {"on_each_member's_sign": {"agree": 2, "disagree": 0}, "on_each_pair's_order": {"agree": 1, "disagree": 0}, "mean_difference": -0.03, "mean_absolute_difference_as_percent_of_the_mean_size": 6.5, "mean_absolute_difference_in_changes_between_members_as_percent_of_their_mean_size": 20.0}, "RPA against CCSD(T)-corrected": {"on_each_member's_sign": {"agree": 2, "disagree": 0}, "on_each_pair's_order": {"agree": 1, "disagree": 0}, "mean_difference": 0.075, "mean_absolute_difference_as_percent_of_the_mean_size": 16.3, "mean_absolute_difference_in_changes_between_members_as_percent_of_their_mean_size": 10.0}, "r²SCAN+rVV10 against CCSD(T)-corrected": {"on_each_member's_sign": {"agree": 2, "disagree": 0}, "on_each_pair's_order": {"agree": 1, "disagree": 0}, "mean_difference": -0.065, "mean_absolute_difference_as_percent_of_the_mean_size": 14.1, "mean_absolute_difference_in_changes_between_members_as_percent_of_their_mean_size": 10.0}, "rev-vdW-DF2 against CCSD(T)-corrected": {"on_each_member's_sign": {"agree": 2, "disagree": 0}, "on_each_pair's_order": {"agree": 1, "disagree": 0}, "mean_difference": 0.005, "mean_absolute_difference_as_percent_of_the_mean_size": 1.1, "mean_absolute_difference_in_changes_between_members_as_percent_of_their_mean_size": 10.0}, "RPBE-D3 against CCSD(T)-corrected": {"on_each_member's_sign": {"agree": 2, "disagree": 0}, "on_each_pair's_order": {"agree": 1, "disagree": 0}, "mean_difference": -0.01, "mean_absolute_difference_as_percent_of_the_mean_size": 2.2, "mean_absolute_difference_in_changes_between_members_as_percent_of_their_mean_size": 20.0}, "HSE06-D3 against CCSD(T)-corrected": {"on_each_member's_sign": {"agree": 2, "disagree": 0}, "on_each_pair's_order": {"agree": 0, "disagree": 0, "too_close_to_tell": 1}, "mean_difference": -0.06, "mean_absolute_difference_as_percent_of_the_mean_size": 13.0, "mean_absolute_difference_in_changes_between_members_as_percent_of_their_mean_size": 60.0}, "ωB97M-V against CCSD(T)-corrected": {"on_each_member's_sign": {"agree": 2, "disagree": 0}, "on_each_pair's_order": {"agree": 1, "disagree": 0}, "mean_difference": -0.07, "mean_absolute_difference_as_percent_of_the_mean_size": 15.2, "mean_absolute_difference_in_changes_between_members_as_percent_of_their_mean_size": 0.0}}}]}